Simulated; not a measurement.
{"formula": "Cm3AsS5Cl2", "space_group": "Cc", "property": "magnetic ground state among collinear orders", "method": {"name": "r²SCAN", "program": "dft", "known_error": "On compounds of Ce, Yb and the actinides in our tests, it told rightly whether a magnet has a net moment or is an antiferromagnet in 29 of 41, and gave moments to 30 of 43 that have no magnetic order."}, "notes": ["The moments are spins alone, and a site's is that within a sphere whose radius is about 0.4 of its atom's shortest bond.", "A label such as Cm1 counts that element's sites, in the structure's order.", "The values with spin–orbit coupling rest on a further run, with no atom moved and the spins started along c. All the others leave it out.", "Nearly all the compounds of Cm from which the hull is built are copies of like elements' compounds, so a missing competing phase is likelier than usual.", "The gap in r²SCAN is typically 20 to 30% too narrow, by our tests."], "caution": "Some of these results are doubtful; see the notes after them.", "structure": {"cell": {"a": 21.849, "b": 6.846, "c": 6.957, "beta": 98.83}, "sites": [["Cm", "4a", 0, 0.2015, 0], ["Cm", "4a", 0.1535, 0.2064, 0.6497], ["Cm", "4a", 0.3005, 0.2086, 0.1328], ["As", "4a", 0.4543, 0.1896, 0.9406], ["S", "4a", 0.0315, 0.4262, 0.6675], ["S", "4a", 0.0737, 0.0545, 0.3294], ["S", "4a", 0.2296, 0.0561, 0.3936], ["S", "4a", 0.3858, 0.0547, 0.4699], ["S", "4a", 0.4194, 0.4186, 0.1327], ["Cl", "4a", 0.1617, 0.3968, 0.0119], ["Cl", "4a", 0.2864, 0.4011, 0.7704]], "relaxed_in": "r²SCAN", "starting_structure": "a guess, made by putting other elements into another crystal's structure, with its cell estimated from like compounds, by learned potentials and a fit to DFT's volumes"}, "values": {"magnetic_order": "ferrimagnetic", "kind_of_order_is_decided_in_this_method": false, "net_moment_μB_per_formula_unit": 7.0, "magnetisation_T": 0.32, "site_moments_μB": {"Cm1": 6.7, "Cm2": -6.73, "Cm3": 6.71}, "with_spin_orbit": {"sizes_of_spin_moments_μB": {"Cm": 6.54}, "net_spin_moment_μB_per_formula_unit": 6.83}, "without_it_on_the_same_k_points": {"sizes_of_spin_moments_μB": {"Cm": 6.71}, "net_spin_moment_μB_per_formula_unit": 7.0}, "list_of_orders": [{"order": "spins opposed in all of the Cm2–Cm3 pairs at 4.28 Å, all at 4.30 Å, all of the Cm1–Cm2 pairs at 4.37 Å, all of the Cm1–Cm3 pairs at 4.74 Å, all of the Cm2–Cm3 pairs at 5.18 Å, all of the Cm1–Cm2 pairs at 5.20 Å and none of the Cm3–Cm3 pairs at 5.29 Å", "energy_meV_per_magnetic_atom": -4.3}, {"order": "the ground state's order (spins opposed in all of the Cm2–Cm3 pairs at 4.28 Å, all at 4.30 Å, all of the Cm1–Cm2 pairs at 4.37 Å, none of the Cm1–Cm3 pairs at 4.74 Å, all of the Cm2–Cm3 pairs at 5.18 Å, all of the Cm1–Cm2 pairs at 5.20 Å and none of the Cm3–Cm3 pairs at 5.29 Å)", "energy_meV_per_magnetic_atom": -3.8}, {"order": "spins opposed in all of the Cm2–Cm3 pairs at 4.28 Å, all at 4.30 Å, half of the Cm1–Cm2 pairs at 4.37 Å, half of the Cm1–Cm3 pairs at 4.74 Å, all of the Cm2–Cm3 pairs at 5.18 Å, half of the Cm1–Cm2 pairs at 5.20 Å and none of the Cm3–Cm3 pairs at 5.29 Å", "energy_meV_per_magnetic_atom": -3.6}, {"order": "parallel spins", "energy_meV_per_magnetic_atom": 0}]}, "ground_state": {"method": "r²SCAN", "program": "dft", "energy_above_hull_meV_per_atom": 0}, "notes_on_the_results": {"notes": ["By their coarse meshes of k-points, the list's energies can be several meV off.", "The magnetic order is undecided, since the lowest states are too close to rank with confidence. One of them has opposed spins and no net moment, and the values are for another. Spins are opposed in all of the Cm2–Cm3 pairs at 4.28 Å and in all at 4.30 Å. The pairs that S bridges at over 140° are Cm–S–Cm at 5.70 Å (155°) and 5.76 Å (153°), all parallel.", "No state is clearly lower than this one, of those found from 30 collinear starts. The list's distances and energies, per Cm, are from rougher runs with fewer k-points, on the structure relaxed from parallel spins. With the full k-points, and relaxed only where that promised a gain, this state lies 3.8 meV per Cm below parallel spins. Relaxing this order promised next to no gain, so its structure is the one to which the parallel start relaxed. The gap depends on the order: in r²SCAN and on the same k-points, another state, with opposed spins and no net moment, has a gap that is 0.09 eV wider. The list leaves out further states, from −3.1 up."]}}